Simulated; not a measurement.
{"title": "Ordered monolayers of R–OH (R = octadecyl) on bare AlN(10-10)", "method": "Plane-wave PAW DFT in VASP 6.6.1, at 0 K with no vibrations. rev-vdW-DF2 relaxed the structures, and r²SCAN+rVV10, optB88-vdW and BEEF-vdW are single points on those. The three vdW-DFs use VASP's recommended PAW datasets at 500 eV, and r²SCAN+rVV10 harder ones at 600 eV. The single points have real-space projectors, a dipole correction and on a metal a finer mesh of k-points than the relaxations. Smearing is Gaussian, of 0.15 eV on a metal and otherwise 0.03, and energies are extrapolated to none. At each density, rigid molecules with extended chains were packed from random starts, the learned potential PET-MAD-S with D3 relaxed and varied the best of those, and DFT relaxed the lowest few. The free molecule is the lowest of up to four conformers, with its chain extended. A second search on the potential began from the lowest arrangements of the heads and their protons that it had found with ethyl tails.", "known_errors": "This kind of calculation missed our marks against measured monolayers, each of which was compared at its measured density, or else at the one with the lowest energy per molecule. For 33 layers the change of work function was off by 0.5 to 0.6 eV (69 to 87%, by the functional), mostly too negative, which is about as poor as guessing one value. Only 8 of those were measured from a clean face, and there rev-vdW-DF2 was off by 0.4 eV (56%). The tilts of 22 were off by 23° (109%), mostly too large. The thicknesses of 13 were off by 18%, and the densities of 18 by 19%, both mostly too small. The energies are unchecked. A second, harder search of 55 random layers found a packing over 0.1 eV lower for 3 of them, by up to 0.3 eV (16%). It moved their changes of work function, which depend strongly on the packing, by about 0.14 eV (12%) on average, and by up to 1.6 eV. Finer k-points moved 16 layers' energies by at most 0.02 eV (0.3% on average). The layer is a perfect crystal with at most three molecules in its cell, on a flat face. So small a cell can space the heads unevenly, which overstates a layer's crowding. A real layer has disordered chains, domains and pinholes, and may rebuild the face, as thiolates do on Cu, Ag and Au by binding adatoms. The search started from the stated form of the head, with acidic protons free to move, so another form may be lower. No barrier to forming the layer, or to its falling apart, was calculated. The energies leave out the entropy that a gas loses on binding, and any solvent, so they don't by themselves say which density forms. ", "face": {"name": "bare AlN(10-10)", "made": "The slab was cut from the bulk crystal, with 4 bilayers and a bare, relaxed back. The lowest 2 are held. It keeps the lattice constants of r²SCAN+rVV10, and was relaxed again in each layer's own cell."}, "molecule": {"formula": "C₁₈H₃₈O", "smiles": "OCCCCCCCCCCCCCCCCCC", "R": "octadecyl"}, "equation": "R–OH → RO* + H*", "notation": "* marks what is on the face, and a negative energy is downhill from the clean face and the gas. The H* is on one of the face's anions. A tilt is from the face's normal, and the thickness runs from the clean face's highest atom to each molecule's highest, both other than H, and is averaged over the cell's molecules. The change of work function is that of the vacuum level over the face, against that under the slab. It leaves out band bending.", "layers": [{"molecules_per_nm²": 4.32, "area_per_molecule_Å²": 23.2, "molecules_in_the_cell": 2, "k_points": "2×4", "energy_of_the_equation_per_molecule_eV": {"rev-vdW-DF2": -4.57, "r²SCAN+rVV10": -4.78, "optB88-vdW": -5.29, "BEEF-vdW": -4.01}, "energy_per_area_in_rev-vdW-DF2_eV_per_nm²": -19.7, "change_of_work_function_eV": {"rev-vdW-DF2": -0.23, "r²SCAN+rVV10": -0.16, "optB88-vdW": -0.22, "BEEF-vdW": -0.09}, "tilt_of_each_tail_degrees": [43, 43], "thickness_Å": 18.4, "gauche_bonds_within_the_cell's_tails": 0, "each_molecule's_bonds_to_the_face_Å": ["O–Al 1.75", "O–Al 1.74"], "packings_relaxed_with_the_potential": 471, "DFT's_other_packings_above_it_eV_per_molecule": [0.11, 0.17]}, {"molecules_per_nm²": 3.24, "area_per_molecule_Å²": 30.9, "molecules_in_the_cell": 1, "k_points": "3×4", "energy_of_the_equation_per_molecule_eV": {"rev-vdW-DF2": -4.56, "r²SCAN+rVV10": -4.72, "optB88-vdW": -5.24, "BEEF-vdW": -4.18}, "energy_per_area_in_rev-vdW-DF2_eV_per_nm²": -14.8, "change_of_work_function_eV": {"rev-vdW-DF2": -0.07, "r²SCAN+rVV10": -0.02, "optB88-vdW": -0.06, "BEEF-vdW": 0.05}, "tilt_of_each_tail_degrees": [54], "thickness_Å": 15.0, "gauche_bonds_within_the_cell's_tails": 0, "each_molecule's_bonds_to_the_face_Å": ["O–Al 1.76"], "packings_relaxed_with_the_potential": 233, "DFT's_other_packings_above_it_eV_per_molecule": [0.01, 0.14]}, {"molecules_per_nm²": 2.59, "area_per_molecule_Å²": 38.6, "molecules_in_the_cell": 2, "k_points": "2×2", "energy_of_the_equation_per_molecule_eV": {"rev-vdW-DF2": -4.56, "r²SCAN+rVV10": -4.76, "optB88-vdW": -5.23, "BEEF-vdW": -4.15}, "energy_per_area_in_rev-vdW-DF2_eV_per_nm²": -11.8, "change_of_work_function_eV": {"rev-vdW-DF2": -0.25, "r²SCAN+rVV10": -0.21, "optB88-vdW": -0.25, "BEEF-vdW": -0.16}, "tilt_of_each_tail_degrees": [63, 63], "thickness_Å": 12.1, "gauche_bonds_within_the_cell's_tails": 0, "each_molecule's_bonds_to_the_face_Å": ["O–Al 1.75", "O–Al 1.74"], "packings_relaxed_with_the_potential": 476, "DFT's_other_packings_above_it_eV_per_molecule": [0.04, 0.06, 0.19]}], "between_the_densities": {"molecules_per_nm²_with_the_lowest_energy_per_molecule": {"rev-vdW-DF2": 4.32, "r²SCAN+rVV10": 4.32, "optB88-vdW": 4.32, "BEEF-vdW": 3.24}, "one_density_is_within_0.05_eV_of_the_lowest_in_every_method": false, "energy_of_each_added_molecule_eV": {"from 2.59 to 3.24 per nm²": {"rev-vdW-DF2": -4.6, "r²SCAN+rVV10": -4.5, "optB88-vdW": -5.3, "BEEF-vdW": -4.3}, "from 3.24 to 4.32 per nm²": {"rev-vdW-DF2": -4.6, "r²SCAN+rVV10": -5.0, "optB88-vdW": -5.4, "BEEF-vdW": -3.5}}, "note": "An added molecule's energy is a small difference between two layers, which magnifies their errors several times."}, "structure_of_one_layer": {"molecules_per_nm²": 4.32, "cell_Å": [[8.213, 4.386, 0.0], [-2.343, 4.386, 0.0], [0.0, 0.0, 54.0]], "atoms_Å": ["Al 4.04 2.31 1.20 held", "N 3.22 3.86 1.00 held", "Al 4.31 5.10 1.76 held", "N 3.42 6.78 1.84 held", "Al 5.47 2.94 3.68 held", "N 4.58 4.61 3.64 held", "Al 5.67 5.85 4.51 held", "N 4.78 7.53 4.53 held", "Al 6.84 3.67 6.35", "N 5.95 5.35 6.33", "Al -1.18 2.20 7.26", "N -2.07 3.88 7.26", "Al -2.36 4.41 9.05", "N -0.91 1.68 9.08", "Al 0.20 2.92 9.95", "N -0.69 4.59 9.89", "Al 6.78 3.77 1.20 held", "N 5.96 5.32 1.00 held", "Al -1.16 2.18 1.76 held", "N -2.06 3.85 1.84 held", "Al -0.01 0.02 3.68 held", "N -0.90 1.68 3.64 held", "Al 0.20 2.93 4.51 held", "N -0.70 4.60 4.53 held", "Al 1.36 0.74 6.34", "N 0.46 2.41 6.33", "Al 1.55 3.66 7.21", "N 0.66 5.34 7.23", "Al 0.43 5.88 9.06", "N 1.84 3.14 9.02", "Al 2.89 4.49 9.74", "N 2.04 6.05 9.90", "Al 1.31 0.85 1.20 held", "N 0.48 2.39 1.00 held", "Al 1.58 3.64 1.76 held", "N 0.68 5.31 1.84 held", "Al 2.73 1.48 3.68 held", "N 1.84 3.15 3.64 held", "Al 2.93 4.39 4.51 held", "N 2.04 6.07 4.53 held", "Al 4.11 2.20 6.35", "N 3.21 3.88 6.33", "Al 4.31 5.13 7.23", "N 3.41 6.81 7.24", "Al 3.09 7.30 9.08", "N 4.59 4.60 9.04", "Al 5.66 5.83 10.02", "N 4.79 7.51 9.92", "O 0.60 2.44 11.59", "C 1.54 3.11 12.40", "C 2.56 2.17 13.01", "C 3.39 2.85 14.09", "C 4.41 1.92 14.74", "C 5.07 2.52 15.98", "C 6.08 1.59 16.63", "C 6.71 2.17 17.90", "C 7.75 1.26 18.54", "C 8.38 1.85 19.80", "C 9.43 0.94 20.42", "C 10.08 1.54 21.67", "C 11.14 0.63 22.30", "C 11.78 1.22 23.55", "C 12.83 0.32 24.18", "C 13.46 0.90 25.44", "C 14.51 -0.00 26.08", "C 15.11 0.57 27.36", "C 16.15 -0.34 28.00", "H 1.02 3.69 13.19", "H 2.11 3.91 11.82", "H 2.01 1.31 13.45", "H 3.22 1.77 12.22", "H 2.72 3.25 14.87", "H 3.92 3.73 13.66", "H 3.90 0.98 15.03", "H 5.18 1.63 14.00", "H 4.29 2.79 16.71", "H 5.57 3.47 15.71", "H 5.59 0.63 16.88", "H 6.88 1.34 15.91", "H 7.17 3.15 17.66", "H 5.90 2.39 18.63", "H 8.54 1.04 17.80", "H 7.28 0.28 18.78", "H 7.59 2.06 20.54", "H 8.83 2.83 19.55", "H 8.98 -0.04 20.67", "H 10.22 0.73 19.67", "H 9.29 1.75 22.42", "H 10.53 2.52 21.43", "H 10.68 -0.35 22.54", "H 11.92 0.42 21.55", "H 12.23 2.20 23.31", "H 10.99 1.44 24.30", "H 13.63 0.11 23.43", "H 12.38 -0.67 24.42", "H 13.92 1.88 25.20", "H 12.66 1.12 26.18", "H 14.05 -0.99 26.30", "H 15.32 -0.21 25.36", "H 15.56 1.56 27.14", "H 14.30 0.78 28.09", "H 15.70 -1.31 28.29", "H 16.59 0.11 28.91", "H 16.97 -0.55 27.30", "O 5.71 5.15 11.62", "C 6.18 5.60 12.89", "C 7.21 4.64 13.48", "C 7.80 5.14 14.80", "C 8.85 4.20 15.40", "C 9.53 4.77 16.65", "C 10.58 3.85 17.26", "C 11.25 4.43 18.51", "C 12.31 3.51 19.13", "C 12.95 4.10 20.39", "C 14.01 3.19 21.02", "C 14.65 3.77 22.28", "C 15.70 2.87 22.92", "C 16.33 3.46 24.18", "C 17.39 2.56 24.82", "C 18.02 3.17 26.07", "C 19.07 2.27 26.73", "C 19.70 2.90 27.97", "C 20.76 2.02 28.63", "H 5.31 5.68 13.58", "H 6.63 6.61 12.81", "H 6.75 3.65 13.61", "H 8.03 4.53 12.74", "H 6.99 5.31 15.54", "H 8.26 6.14 14.63", "H 8.37 3.23 15.64", "H 9.62 3.97 14.64", "H 8.76 5.00 17.41", "H 10.00 5.74 16.40", "H 10.12 2.87 17.51", "H 11.36 3.63 16.50", "H 11.71 5.40 18.26", "H 10.47 4.65 19.27", "H 13.10 3.30 18.38", "H 11.85 2.53 19.37", "H 12.16 4.31 21.14", "H 13.41 5.08 20.15", "H 13.56 2.21 21.26", "H 14.81 2.98 20.28", "H 13.85 3.98 23.03", "H 15.10 4.76 22.05", "H 15.25 1.89 23.16", "H 16.50 2.66 22.17", "H 16.79 4.44 23.94", "H 15.54 3.67 24.92", "H 18.19 2.35 24.08", "H 16.94 1.58 25.06", "H 18.47 4.14 25.82", "H 17.22 3.39 26.81", "H 18.62 1.30 27.00", "H 19.87 2.04 26.00", "H 20.15 3.88 27.70", "H 18.91 3.13 28.71", "H 20.34 1.06 28.96", "H 21.22 2.51 29.50", "H 21.58 1.79 27.92", "H -0.87 4.95 10.85", "H 4.54 7.86 10.86"]}, "run_times": ["rev-vdW-DF2 relaxation of a molecule in VASP, with the learned potential PET-MAD-S choosing the steps, 2 runs (57 atoms): 377 to 434 s each on 32 vCPUs (AMD EPYC).", "single points of a molecule in VASP, in rev-vdW-DF2, optB88-vdW, BEEF-vdW (57 atoms): 462 s on 32 vCPUs (AMD EPYC).", "single points of a molecule in VASP, in r²SCAN+rVV10 (57 atoms): 810 s on 32 vCPUs (AMD EPYC).", "search over packings with the learned potential PET-MAD-S and D3, 12 runs (66 to 194 atoms): 462 to 2,224 s each on 32 vCPUs (AMD EPYC, Intel Xeon).", "rev-vdW-DF2 relaxation in VASP, with the learned potential PET-MAD-S choosing the steps, 13 runs (80 to 194 atoms): 400 to 3,582 s each on 32 vCPUs (AMD EPYC, Intel Xeon).", "rev-vdW-DF2 relaxation in VASP, with the learned potential PET-MAD-S choosing the steps, 6 runs (32 to 48 atoms): 248 to 1,924 s each on 16 vCPUs (AMD EPYC, Intel Xeon).", "single points in VASP, in rev-vdW-DF2, optB88-vdW, BEEF-vdW, 4 runs (80 to 194 atoms): 425 to 1,520 s each on 32 vCPUs (AMD EPYC, Intel Xeon).", "single points in VASP, in r²SCAN+rVV10, 6 runs (32 to 194 atoms): 480 to 1,826 s each on 32 vCPUs (AMD EPYC).", "single points in VASP, in rev-vdW-DF2, with spin, 3 runs (89 to 194 atoms): 580 to 1,660 s each on 32 vCPUs (AMD EPYC).", "single points in VASP, in rev-vdW-DF2, optB88-vdW, BEEF-vdW, 2 runs (32 to 48 atoms): 524 to 751 s each on 16 vCPUs (AMD EPYC, Intel Xeon).", "search over packings with the learned potential PET-MAD-S and D3, 6 runs (41 to 89 atoms): 140 to 471 s each on 16 vCPUs (AMD EPYC)."]}